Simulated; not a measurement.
{"formula": "FrRuCl6", "space_group": "R-3m", "property": "magnetic ground state among collinear orders", "method": {"name": "r²SCAN+rVV10", "program": "dft", "known_error": "On insulators without a U in our tests, it told rightly whether a magnet has a net moment or is an antiferromagnet in 124 of 135, missed measured ordered moments by 0.4 μB on average, and gave an order to 9 of 22 that really have none."}, "notes": ["The moments are spins alone, and a site's is that within a sphere whose radius is about 0.4 of its atom's shortest bond. That holds only a third to three quarters of a 4d or 5d ion's spin.", "The values with spin–orbit coupling rest on a further run, with no atom moved and the spins started along c. All the others leave it out.", "Nearly all the compounds of Fr from which the hull is built are copies of like elements' compounds, so a missing competing phase is likelier than usual.", "Without a U, the gap in r²SCAN+rVV10 of a compound with moments on an open d shell can be several times too narrow.", "The magnetic orders were compared without spin–orbit coupling, which is strong on Ru, and can change which is lowest."], "caution": "Some of these results are doubtful; see the notes after them.", "structure": {"cell": {"a": 6.75, "c": 18.136}, "sites": [["Fr", "3a", 0, 0, 0], ["Ru", "3b", 0, 0, 0.5], ["Cl", "18h", 0.1613, 0.8387, 0.4272]], "relaxed_in": "r²SCAN+rVV10", "starting_structure": "a guess, made by putting other elements into another crystal's structure, with its cell estimated from like compounds, by learned potentials and a fit to DFT's volumes"}, "values": {"magnetic_order": "antiferromagnetic", "kind_of_order_is_decided_in_this_method": true, "net_moment_μB_per_formula_unit": 0.0, "site_moments_μB": {"Ru": [1.79, -1.79], "Cl": [0.09, -0.09]}, "with_spin_orbit": {"sizes_of_spin_moments_μB": {"Ru": 1.78}}, "without_it_on_the_same_k_points": {"sizes_of_spin_moments_μB": {"Ru": 1.79}}, "list_of_orders": [{"order": "the ground state's order (spins opposed in 2/3 of the Ru–Ru pairs at 6.75 Å and 1/3 at 7.19 Å)", "energy_meV_per_magnetic_atom": -15.3}, {"order": "spins opposed in 2/3 of the Ru–Ru pairs at 6.75 Å and 2/3 at 7.19 Å", "energy_meV_per_magnetic_atom": -15.1}, {"order": "spins opposed in none of the Ru–Ru pairs at 6.75 Å and all at 7.19 Å", "energy_meV_per_magnetic_atom": -2.8}, {"order": "parallel spins", "energy_meV_per_magnetic_atom": 0}]}, "ground_state": {"method": "r²SCAN+rVV10", "program": "dft", "energy_above_hull_meV_per_atom": 8}, "notes_on_the_results": {"notes": ["By their coarse meshes of k-points, the list's energies can be several meV off.", "Spins are opposed in 2/3 of the Ru–Ru pairs at 6.75 Å and in 1/3 at 7.19 Å. The spins form alternating (101) layers, 5.6 Å apart. With its spins parallel, the net moment is 3.00 μB per formula unit, which counts the spin outside the spheres too.", "This is the lowest state found from five collinear starts. The list's distances and energies, per Ru, are from rougher runs with fewer k-points, on the structure relaxed from parallel spins. With the full k-points, and relaxed only where that promised a gain, this state lies 14.6 meV per Ru below parallel spins. Relaxing this order promised next to no gain, so its structure is the one to which the parallel start relaxed. The list leaves out the state without moments, which lies at +927.", "By our own fit to the orders' energies, the Ru–Ru pairs at 6.75 Å favour opposed spins, yet this order has 1/3 of them parallel. So a non-collinear order, which this search leaves out, is likely to be lower."]}}